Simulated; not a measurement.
{"property": "local vibrational modes of a defect", "host": "hafnon, HfSiO₄", "formula": "HfSiO4", "defect": "La on a site of Hf paired with P on a site of Si", "symbol": "La_Hf–P_Si", "charge": "0", "space_group_of_the_host": "I4_1/amd", "series": ["Local modes of P on a site of Si paired with another defect, in hafnon, HfSiO₄", "Local modes of La_Hf–P_Si in hafnon, HfSiO₄, by charge", "Local modes of La_Hf–P_Si(0) across hosts"], "method": "Every value is calculated by DFT, and not measured, in the plane-wave PAW program VASP 6.6.1, and is in the meta-GGA r²SCAN unless it's under another method's name. The cell has 96 sites, on the lattice of r²SCAN in our DFT code, with one mean-value k-point, a cutoff of 500 eV and the PAW files Hf_sv_GW, La_GW, O_GW_new, P_GW and Si. Each run began with a rough one in PBEsol. The form and spin that it starts from were the lowest at this charge in HSE06, in a search of many sites, shapes and spins in our DFT code, on an earlier build, in which this charge is stable for some Fermi levels. That leaves out states whose carrier spreads into the host's bands. Such a search misses a lower form in about 4% of cases. r²SCAN relaxed that start, and moved the light atom (P#1) by ±0.02 Å along three axes. The other force constants began as the perfect supercell's in r²SCAN, with guessed springs for new bonds. Those that a local mode needs were then calculated, by further moves along it, until at least 95% of it lay along calculated moves. That analysis is by our own code. To compare methods, the screened hybrid HSE06 and the GGAs PBEsol and RPBE were each set to relax the defect in that cell, and to move it there along the highest of those modes, up to three (only the highest of a degenerate set), allowing for a small change in their shape. All keep that one lattice. Each method's own would change its values. There is no dispersion term, spin–orbit coupling, temperature or zero-point expansion of the lattice.", "lab_check": "For modes of heavier atoms, r²SCAN passed a check against 45 measured lines in semiconductors, with none in an oxide. It found no mode for one. Its harmonic values of the rest were 2.0% off on average and 9% at worst, and its changes between defects in one host were 8% off, with the right sign in 269 of the 270 that were over 3%. HSE06 was about 2% off, and PBEsol and RPBE 3 to 4% too low. Over both H and heavier atoms, 45 isotope shifts were 4.6% off. Most of the measured lines were read in abstracts, reviews and tables, and no mode in a gap of the host's bands was among them.", "known_error": "In 95 defects in oxides, nitrides and other crystals with wide gaps, a cell of about twice this size changed local modes by 0.5% on average and 2.6% at most, but for one that relaxed otherwise. A 2×2×2 k-mesh changed those of about 120 defects by 0.2% on average and 3% at most. Harder PAW files at 950 eV changed 115 defects' modes by 0.5% on average and 7% at most. Moving every atom changed three defects' by at most 0.2%. A mode near a band's edge can count as local in one cell and not in another, and one can be missed if it's weakly localised, above all in a gap, or if it lies mostly on a displaced neighbour. Under 1,000 cm⁻¹ HSE06's values, which come from its forces, are now and then rough. ", "definitions": "A local mode here lies outside the perfect crystal's phonon bands (over 1% above their top, or in a gap and 2.5% clear of them), and has at least 30% of its kinetic energy on the light atoms and their neighbours. The defect's other atoms may have modes of their own, which are given apart, and only where they were calculated and lie over 2% above the bands. The point group is that of the atoms within about 3 Å of the defect, to 0.05 Å. Modes that it makes degenerate are given as one, at their mean, since the cell's shape and its k-points can split them, and can lower the point group too. Wavenumbers are harmonic unless they're called anharmonic, and are for each element's commonest isotope. Whether a mode shows in infrared absorption or Raman scattering isn't calculated. A light atom's force constants and own wavenumbers are with every other atom held, along its three principal axes, and aren't lines of a spectrum. Its quartiles are those of the wavenumbers among which its kinetic energy along that axis is shared once all atoms move. Inside the host's bands these are rough, since they rest mostly on the perfect crystal's force constants, and are no sharp lines. A small v is a vacancy.", "structure_in_r²SCAN": {"shape": "One P lies on a 4-fold site of Si, with 4 O at 1.52 to 1.54 Å. One La lies on an 8-fold site of Hf, with 8 O at 2.29 to 2.51 Å. Those two atoms are 3.09 Å apart.", "point_group": "C2v", "atoms_Å": {"P#1": "0.000 0.000 0.000", "O#2": "-1.229 0.000 0.901", "O#3": "1.229 0.000 0.902", "O#4": "0.000 -1.186 -0.987", "O#5": "0.000 1.186 -0.987", "La#6": "0.000 0.000 3.086"}, "largest_force_left_eV/Å": 0.006}, "electrons_in_r²SCAN": {"net_spin_μB": 0, "least_gap_within_one_spin_at_the_k_point_eV": 5.76, "energies_of_other_net_spins_above_it_unrelaxed_eV": {"2 μB": 5.88}}, "top_of_the_host's_phonon_bands_in_r²SCAN": "1117 cm⁻¹, from the force constants of a perfect cell of 180 sites. Those lack the long-range field of the longest longitudinal optical waves, which may lie higher, or in a gap. Without that field a gap among the optical bands can also close, and a mode in it then isn't listed.", "local_modes": [{"r²SCAN_wavenumber_cm⁻¹": 1139, "degeneracy": 1, "lies": "2% above the host's phonon bands, but so near them that the longest longitudinal optical waves, which the cell lacks, may reach it", "shares_of_its_kinetic_energy": {"P#1": 0.24, "O#2": 0.09, "O#3": 0.09, "O#4": 0.08, "O#5": 0.08}, "moves_for_a_longest_of_1": {"P#1": "0.01 0.00 -1.00", "O#2": "-0.71 0.00 0.52", "O#3": "0.70 0.00 0.51", "O#4": "0.00 0.63 0.49", "O#5": "0.00 -0.62 0.49"}, "changes_of_bonds_with_those_moves": {"P#1–O#2": 1.47, "P#1–O#3": 1.45, "P#1–O#4": -1.44, "P#1–O#5": -1.43}, "direction_of_P#1's_move": "0° from the c axis", "by_method_cm⁻¹": {"r²SCAN": 1139, "HSE06": 1148, "PBEsol": 1117, "RPBE": 1128}, "methods'_range_as_%_of_their_mean": 2.7}], "light_atoms_in_r²SCAN": [{"atom": "P#1", "neighbours_Å": {"O#2": 1.524, "O#3": 1.524, "O#4": 1.542, "O#5": 1.543}, "principal_axes": [{"axis": "0.00 0.00 1.00", "force_constant_eV/Å²": 73.8, "own_wavenumber_cm⁻¹": 805, "quartiles_cm⁻¹": [370, 650, 1100]}, {"axis": "-1.00 0.00 0.00", "force_constant_eV/Å²": 64.1, "own_wavenumber_cm⁻¹": 750, "quartiles_cm⁻¹": [270, 570, 1080]}, {"axis": "0.00 1.00 0.00", "force_constant_eV/Å²": 56.0, "own_wavenumber_cm⁻¹": 701, "quartiles_cm⁻¹": [340, 560, 1050]}]}], "bonds_by_method_Å": {"mean from P#1 to O#2, O#3, O#4 and O#5": {"r²SCAN": 1.533, "HSE06": 1.532, "PBEsol": 1.543, "RPBE": 1.543}}, "host_crystal": {"primitive_cell_Å": ["3.2906 3.2906 2.9854", "-3.2906 -3.2906 2.9854", "3.2906 -3.2906 -2.9854"], "supercell_matrices": {"96 sites": [[-2, 0, 0], [0, 0, -2], [-2, -2, -2]]}}, "run_times": ["r²SCAN relaxation, force constants and local modes, in VASP, in the small cell (96 atoms): 8,690 s on 16 vCPUs (Intel Xeon).", "HSE06 relaxation and displacements, in VASP, in the small cell (96 atoms): 2,558 s on 32 vCPUs (AMD EPYC).", "PBEsol relaxation and displacements, in VASP, in the small cell (96 atoms): 526 s on 16 vCPUs (AMD EPYC).", "RPBE relaxation and displacements, in VASP, in the small cell (96 atoms): 550 s on 16 vCPUs (AMD EPYC).", "r²SCAN single point at another spin, in VASP, in the small cell, begun again by direct minimisation as density mixing had failed (96 atoms): 3,931 s on 16 vCPUs (AMD EPYC)."]}